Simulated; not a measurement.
{"material": "Pm-3m ErMg(100) on P2₁/c Pb₂O₃(100)", "family": "metals on semiconductors and insulators", "design": {"substrate": "Pb2O3", "film": "ErMg", "fit": 1}, "method": "Our DFT code. r²SCAN+rVV10 with PAW at 480 eV and a dipole correction, on two stoichiometric slabs that meet at one interface, in vacuum. A metal's slab is about 12 Å thick, and another's about 18 to 22 Å, or less in the densest crystals. The learned potential PET-MAD, with D3, thins the strained film, relaxes each slab's far face, and searches the placings of a few stored endings. It moves a magnetic metal, and some other magnets, only as a whole, and those thin as a usual metal does. For up to three pairs of endings, DFT then relaxes up to 6 Å on each side of the interface, with the rest of the film rigid, and the same atoms of each slab alone. The values are those of the pair with the highest work of separation less the cost of its two cuts, which is the potential's less what the bare slabs gain in DFT. Band edges are the unstrained bulk crystals' in HSE06, plus spin–orbit shifts from r²SCAN in VASP where an element is as heavy as Cu (in a magnet, only with Se, Br, Te or I). They are lined up by the atoms' potentials in each slab's middle, and followed to the interface along any field there. Where a metal's carriers enter r²SCAN's own bands, they are read just behind the relaxed atoms. The crystals were relaxed once beforehand in VASP's r²SCAN+rVV10, and PET-MAD ranked their faces.", "check_against_measurements": {"summary": "The barriers were compared with published measurements on 249 pairs, whatever face was measured and with a pair's two barriers related by its measured gap, and were 0.45 eV off for electrons and 0.53 for holes (root mean square), with the largest misses on wide gaps. Their differences between two substrates under one metal beat predicting none, though for electrons only narrowly without the gaps of over 5 eV, but those between two metals on one substrate didn't: they were 0.44 eV off against 0.38, though 70% of those measured at 0.2 eV or more had the right sign. The works were compared with those of 62 pairs, mostly from liquid drops on ceramics or glass and then raised by 28% (the median by which the solid metals' calculated surface energies exceed their liquids' measured surface tensions), and were 0.76 J/m² too high on average, most of all on nitrides, SiC and diamond, and their differences were worse than predicting none (1.04 against 0.54 J/m²). The dipole is unchecked. Where two metals' barriers were calculated to differ by 0.65 eV or more, the measured difference was typically a third of that, so a ranking of metals is the calculation's, and may not hold in real contacts. The 25 electron barriers that were calculated at 0.6 eV or less, with 1.5 eV or more for holes, were 0.5 eV too low on average. About a fifth of the library was added after this comparison: most of its magnets, ordered alloys and semimetals, every crystal of over 24 atoms, and those with Pr, Nd or a noble gas. Eleven electron barriers with those metals, seven of them Cr's, were then 0.77 eV off, or 0.43 without Cr on BN, which was 2.2 eV too low. Three more were stopped unfinished.", "properties": {"electron barrier": {"bar": "missed, with an error in a change of substrate of 0.63 eV, against a bar of 0.40 and 1.31 for predicting no change", "least_change_taken_as_resolved": "0.65 eV"}, "hole barrier": {"bar": "missed, with an error in a change of substrate of 0.80 eV, against a bar of 0.40 and 1.71 for predicting no change", "least_change_taken_as_resolved": "0.8 eV"}}, "failed": {"a barrier's change between two metals on one substrate": "an error of 0.44 eV, against a bar of 0.40 and 0.38 for predicting no change", "work of separation": "an error in a change of 1.04 J/m², against a bar of 0.45 and 0.54 for predicting no change"}}, "known_limit": "Against measurements of liquid metals on crystals with a gap, this method's works of separation did worse than predicting no change. They are those of ideal, clean faces, and can be many times the measured ones, above all on diamond, SiC and nitrides. Where our DFT code holds a lanthanide's 4f shell in the core, it uses pslibrary's PAW files with an added f projector. That projector was set by agreement with VASP, so a repeat in VASP isn't wholly independent.", "no_result": "In the learned potential PET-MAD the two crystals' atoms mix at once, so the search found no abrupt interface.", "run_times": ["HSE06 band edges of a bulk crystal in our DFT code (20 atoms): 13 s on 60 vCPUs (AMD EPYC).", "r²SCAN+rVV10 potentials and edges of a bulk crystal in our DFT code (20 atoms): 25 s on 16 vCPUs (Intel Xeon)."]}